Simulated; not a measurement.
{"series": "N replaced by 3 Cl, on bare AlN(10-10)", "what_changes": "the coverage", "about": "These values are gathered from the members' own records, and the series may have further members that aren't given here. A pair of members is compared in the methods that have both. The methods disagree on it if two put it in opposite orders, each by more than any stated margin, and it's otherwise too close to tell if one is within that margin. Signs are counted likewise. A percentage is null where the mean size is within the margin. Agreement between methods doesn't show that they're right.", "quantities": [{"quantity": "the mean energy of N(surface) + 3 HCl(g) → 3 Cl(surface) + NH₃(g), in eV", "methods_and_checks": ["r²SCAN+rVV10, on the lowest structures that a search on learned potentials and DFT's relaxations found. A mean or a change counts from the starting surface. RPBE, rev-vdW-DF2 and HSE06 are single points on the r²SCAN+rVV10 structures and lattice, and of those only rev-vdW-DF2 has dispersion. The cell keeps the untreated lattice, so a modified layer can be strained. Energies have no zero-point, thermal or spin–orbit terms, and none is a barrier. These values haven't been checked against measurements."], "members": [{"member": "1.1 per nm², or 1/6 for each (1×1) cell of the unreconstructed face", "note": "The added atoms lie on the surface, and break none of its back bonds. New bonds among the surface's own atoms: 1 Al–N.", "r²SCAN+rVV10": -5.47, "RPBE": -4.29, "rev-vdW-DF2": -4.99, "HSE06": -5.01}, {"member": "2.2 per nm², or 1/3 for each (1×1) cell of the unreconstructed face", "note": "Back bonds broken in the cell, besides those of the atoms that were exchanged: 0. Added atoms that lie beneath a neighbour: 0. Atoms other than H, N, O, S and halogens that lie over 1.2 Å from the starting places that they best match: 1 Al (up to 1.2 Å). New bonds among the surface's own atoms: 2 Al–N.", "r²SCAN+rVV10": -5.14, "RPBE": -3.94, "rev-vdW-DF2": -4.71, "HSE06": -4.62}, {"member": "3.2 per nm², or 1/2 for each (1×1) cell of the unreconstructed face", "note": "Back bonds broken in the cell, besides those of the atoms that were exchanged: 0. Added atoms that lie beneath a neighbour: 0. Atoms other than H, N, O, S and halogens that lie over 1.2 Å from the starting places that they best match: 1 Al (up to 1.3 Å). New bonds among the surface's own atoms: 3 Al–N.", "r²SCAN+rVV10": -4.35, "RPBE": -3.05, "rev-vdW-DF2": -3.98, "HSE06": -3.76}, {"member": "4.3 per nm², or 2/3 for each (1×1) cell of the unreconstructed face", "note": "Back bonds broken in the cell, besides those of the atoms that were exchanged: 2. Added atoms that lie beneath a neighbour: 1. Atoms other than H, N, O, S and halogens that lie over 1.2 Å from the starting places that they best match: 2 Al (up to 5.7 Å; 2 lifted by over 1.5 Å, and at most 2.7). New bonds among the surface's own atoms: 3 Al–N.", "r²SCAN+rVV10": -3.75, "RPBE": -2.54, "rev-vdW-DF2": -3.42, "HSE06": -3.2}], "agreement": {"margin": 0.03, "all methods": {"on_each_member's_sign": {"agree": 4, "disagree": 0}, "on_each_pair's_order": {"agree": 6, "disagree": 0}}, "RPBE against r²SCAN+rVV10": {"on_each_member's_sign": {"agree": 4, "disagree": 0}, "on_each_pair's_order": {"agree": 6, "disagree": 0}, "mean_difference": 1.22, "mean_absolute_difference_as_percent_of_the_mean_size": 26.1, "mean_absolute_difference_in_changes_between_members_as_percent_of_their_mean_size": 6.2}, "rev-vdW-DF2 against r²SCAN+rVV10": {"on_each_member's_sign": {"agree": 4, "disagree": 0}, "on_each_pair's_order": {"agree": 6, "disagree": 0}, "mean_difference": 0.402, "mean_absolute_difference_as_percent_of_the_mean_size": 8.6, "mean_absolute_difference_in_changes_between_members_as_percent_of_their_mean_size": 8.6}, "HSE06 against r²SCAN+rVV10": {"on_each_member's_sign": {"agree": 4, "disagree": 0}, "on_each_pair's_order": {"agree": 6, "disagree": 0}, "mean_difference": 0.53, "mean_absolute_difference_as_percent_of_the_mean_size": 11.3, "mean_absolute_difference_in_changes_between_members_as_percent_of_their_mean_size": 7.1}}}, {"quantity": "the rise of the vacuum level over the slab's inside, in eV", "methods_and_checks": [{"for": ["1.1 per nm², or 1/6 for each (1×1) cell of the unreconstructed face"], "about": "r²SCAN+rVV10, on the lowest structures that a search on learned potentials and DFT's relaxations found. A mean or a change counts from the starting surface. RPBE, rev-vdW-DF2 and HSE06 are single points on the r²SCAN+rVV10 structures and lattice, and of those only rev-vdW-DF2 has dispersion. The cell keeps the untreated lattice, so a modified layer can be strained. Energies have no zero-point, thermal or spin–orbit terms, and none is a barrier. These values haven't been checked against measurements."}, {"for": ["2.2 per nm², or 1/3 for each (1×1) cell of the unreconstructed face", "3.2 per nm², or 1/2 for each (1×1) cell of the unreconstructed face", "4.3 per nm², or 2/3 for each (1×1) cell of the unreconstructed face"], "about": "r²SCAN+rVV10, on the lowest structures that a search on learned potentials and DFT's relaxations found. A mean or a change counts from the starting surface. RPBE, rev-vdW-DF2 and HSE06 are single points on the r²SCAN+rVV10 structures and lattice, and of those only rev-vdW-DF2 has dispersion. The cell keeps the untreated lattice, so a modified layer can be strained. Energies have no zero-point, thermal or spin–orbit terms, and none is a barrier. These values haven't been checked against measurements. A rebuilt layer's shift of levels depends on the structure that its search ended in, which all the methods share. In 76 such layers a second search moved it by a mean 22% (0.24 eV) in r²SCAN+rVV10, and by up to 2 eV, with a change of sign. It moved 78 plain overlayers' shifts by a mean 4%, and seven of those by 0.05 to 0.5 eV."}], "members": [{"member": "1.1 per nm², or 1/6 for each (1×1) cell of the unreconstructed face", "r²SCAN+rVV10": 1.39, "RPBE": 1.38, "rev-vdW-DF2": 1.31, "HSE06": 1.47}, {"member": "2.2 per nm², or 1/3 for each (1×1) cell of the unreconstructed face", "r²SCAN+rVV10": 1.76, "RPBE": 1.75, "rev-vdW-DF2": 1.64, "HSE06": 1.89}, {"member": "3.2 per nm², or 1/2 for each (1×1) cell of the unreconstructed face", "r²SCAN+rVV10": 1.82, "RPBE": 1.79, "rev-vdW-DF2": 1.68, "HSE06": 1.96}, {"member": "4.3 per nm², or 2/3 for each (1×1) cell of the unreconstructed face", "r²SCAN+rVV10": 1.99, "RPBE": 1.96, "rev-vdW-DF2": 1.83, "HSE06": 2.13}], "agreement": {"margin": 0.03, "all methods": {"on_each_member's_sign": {"agree": 4, "disagree": 0}, "on_each_pair's_order": {"agree": 6, "disagree": 0}}, "RPBE against r²SCAN+rVV10": {"on_each_member's_sign": {"agree": 4, "disagree": 0}, "on_each_pair's_order": {"agree": 6, "disagree": 0}, "mean_difference": -0.02, "mean_absolute_difference_as_percent_of_the_mean_size": 1.1, "mean_absolute_difference_in_changes_between_members_as_percent_of_their_mean_size": 4.3}, "rev-vdW-DF2 against r²SCAN+rVV10": {"on_each_member's_sign": {"agree": 4, "disagree": 0}, "on_each_pair's_order": {"agree": 6, "disagree": 0}, "mean_difference": -0.125, "mean_absolute_difference_as_percent_of_the_mean_size": 7.2, "mean_absolute_difference_in_changes_between_members_as_percent_of_their_mean_size": 14.0}, "HSE06 against r²SCAN+rVV10": {"on_each_member's_sign": {"agree": 4, "disagree": 0}, "on_each_pair's_order": {"agree": 6, "disagree": 0}, "mean_difference": 0.122, "mean_absolute_difference_as_percent_of_the_mean_size": 7.0, "mean_absolute_difference_in_changes_between_members_as_percent_of_their_mean_size": 10.2}}}, {"quantity": "the energy to take off AlCl₃(g), in eV", "methods_and_checks": ["r²SCAN+rVV10. Each value is one local removal from the lowest structure that a search found, with ligands from within 5 Å. What stays behind was only relaxed, so a value is an upper bound, and can jump by several eV between members with the atom that was within reach and how well its hole heals. All the methods share those structures, so their agreement doesn't make such a jump a trend in etching. None has been checked against a measurement. RPBE, rev-vdW-DF2 and HSE06 are single points on the r²SCAN+rVV10 structures and lattice, and of those only rev-vdW-DF2 has dispersion. The cell keeps the untreated lattice, so a modified layer can be strained. Energies have no zero-point, thermal or spin–orbit terms, and none is a barrier."], "members": [{"member": "1.1 per nm², or 1/6 for each (1×1) cell of the unreconstructed face", "note": "Bonds cut: 3 Al–N and 3 Al–Cl. It had 1 of its 3 ligands, and took 2 from other atoms.", "r²SCAN+rVV10": 7.48, "RPBE": 5.38, "rev-vdW-DF2": 6.83, "HSE06": 6.72}, {"member": "2.2 per nm², or 1/3 for each (1×1) cell of the unreconstructed face", "note": "Bonds cut: 2 Al–N and 3 Al–Cl. It had 2 of its 3 ligands, and took 1 from other atoms.", "r²SCAN+rVV10": 5.94, "RPBE": 3.49, "rev-vdW-DF2": 5.42, "HSE06": 4.91}, {"member": "3.2 per nm², or 1/2 for each (1×1) cell of the unreconstructed face", "note": "Bonds cut: 2 Al–N and 6 Al–Cl. It had 2 of its 3 ligands, but by the net change it left 1 of those behind, and took 2 from other atoms.", "r²SCAN+rVV10": 3.62, "RPBE": 1.14, "rev-vdW-DF2": 3.24, "HSE06": 2.59}, {"member": "4.3 per nm², or 2/3 for each (1×1) cell of the unreconstructed face", "note": "Bonds cut: 1 Al–N and 2 Al–Cl. It had 3 of its 3 ligands, but by the net change it left 1 of those behind, and took 1 from other atoms.", "r²SCAN+rVV10": 1.71, "RPBE": -0.08, "rev-vdW-DF2": 1.48, "HSE06": 0.91}], "agreement": {"margin": 0.03, "all methods": {"on_each_member's_sign": {"agree": 3, "disagree": 1}, "on_each_pair's_order": {"agree": 6, "disagree": 0}}, "RPBE against r²SCAN+rVV10": {"on_each_member's_sign": {"agree": 3, "disagree": 1}, "on_each_pair's_order": {"agree": 6, "disagree": 0}, "mean_difference": -2.21, "mean_absolute_difference_as_percent_of_the_mean_size": 47.0, "mean_absolute_difference_in_changes_between_members_as_percent_of_their_mean_size": 12.3}, "rev-vdW-DF2 against r²SCAN+rVV10": {"on_each_member's_sign": {"agree": 4, "disagree": 0}, "on_each_pair's_order": {"agree": 6, "disagree": 0}, "mean_difference": -0.445, "mean_absolute_difference_as_percent_of_the_mean_size": 9.5, "mean_absolute_difference_in_changes_between_members_as_percent_of_their_mean_size": 7.1}, "HSE06 against r²SCAN+rVV10": {"on_each_member's_sign": {"agree": 4, "disagree": 0}, "on_each_pair's_order": {"agree": 6, "disagree": 0}, "mean_difference": -0.905, "mean_absolute_difference_as_percent_of_the_mean_size": 19.3, "mean_absolute_difference_in_changes_between_members_as_percent_of_their_mean_size": 5.3}}}]}